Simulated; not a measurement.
{"property": "how strain changes a point defect's energies", "host": "β-Ga2O3", "formula": "Ga2O3", "defect": "Be on a site of Ga paired with Mg on a site of Ga", "symbol": "Be_Ga–Mg_Ga", "method": "Plane-wave PAW DFT, in a supercell of 170 sites with one k-point away from Γ, Gaussian smearing of 0.01 eV and no symmetry, at 0 K and without vibrations, dispersion or spin–orbit coupling. Each charge starts from its own lowest site, structure and spin, which a search of many sites, rebonded shapes and random moves had found in r²SCAN and HSE06, without strain and with an older build. HSE06 relaxed the atoms to 0.005 eV/Å without strain, and to 0.01 at each strain of the series. DD-r²SCAN and r²SCAN each moved the atoms again, without strain. Each method has its own lattice and elastic constants, and its cutoff's middle is 510 eV in HSE06, 570 eV in DD-r²SCAN and 570 eV in r²SCAN. DD-r²SCAN is a dielectric-dependent global hybrid on r²SCAN, whose 26.5% of exact exchange is the inverse of r²SCAN's optical permittivity. G₀W₀ gives only the slope of the host's gap, on r²SCAN's orbitals and lattice and among 4×2×2 k-points, and warned that its gap or screening isn't converged. Each relaxed cell was searched for lower electronic states, with an open shell's net spin held. A strained one starts from the unstrained structure and magnetic order, so another form may come lower under strain. Dipoles come from the stress less the perfect supercell's, averaged over the defect's own symmetry. Charged formation energies have Kumagai and Oba's correction, with r²SCAN's static permittivity and its slope in the strain. Their dipoles take the band edge's own slope, in place of the program's estimated offset.", "known_error": "Against measurements, and as a share of their mean size, HSE06 missed the volumes of 12 dopants in Si, Ge, GaAs and diamond by 20% on average, the pressure shifts of 16 levels in Si, Ge, GaAs and InP by 19%, and the traceless dipoles of 6 defects in Si and diamond by 26%, with every clear sign right. Most of those levels' shifts are largely the band's own. No other host was checked, and so no oxide or nitride.", "definitions": "Strain and stress are positive in tension. The conventional cell's a lies along x and its b in the plane of x and y, and tensors are listed as xx, yy, zz, yz, xz and xy. The elastic dipole is minus the formation energy's slope in the strain, with the atoms' chemical potentials fixed. The relaxation volume is that energy's slope in the pressure, where 1 Å³ is 6.24 meV/GPa. It's the crystal's change of volume at a fixed number of sites. An atom's listed neighbours are only its nearest, and may leave out bonds that are over about a tenth longer. A charged defect's values depend on where its electrons go, and have the Fermi level tied to the valence band's top unless they name the conduction band. Where a strain splits either edge, dipoles and slopes take its mean, while the series takes the highest valence state and the lowest conduction one. Under biaxial strain the crystal is a film on the named plane with a free face, and under uniaxial stress a bar along the named direction with free sides, both by linear elasticity. The values hold only for the printed form and its copies under the host's symmetry. Any form on an unlike site or along an unlike bond wasn't strained, though it can lie close in energy and have slopes of the other sign.", "notes": ["At the charge -2: In the search this pair lay above its separated parts at every Fermi level, so it isn't bound, and would last only while they can't move.", "By the search it can also take the charge +1, at which it wasn't strained.", "All the methods share a supercell and k-point that needn't have the host's symmetry. Where an unpaired electron has nearly equal orbitals to choose from, that can pick one or turn the dipole."], "host_crystal": {"space_group": "C2/m", "a_b_c_Å": {"HSE06": [12.279, 3.042, 5.808], "DD-r²SCAN": [12.163, 3.017, 5.77], "r²SCAN": [12.256, 3.04, 5.809]}, "β_in_HSE06_degrees": 103.8, "volume_per_atom_Å3": {"HSE06": 10.53, "DD-r²SCAN": 10.28, "r²SCAN": 10.51}, "bulk_modulus_GPa": {"HSE06": 181, "DD-r²SCAN": 197, "r²SCAN": 181}, "elastic_constants_in_HSE06_GPa": {"C11": 246, "C12": 127, "C13": 135, "C15": -19, "C22": 357, "C23": 81, "C25": 14, "C33": 358, "C35": 8, "C44": 52, "C46": 18, "C55": 76, "C66": 99}, "band_gap_eV": {"HSE06": 4.19, "DD-r²SCAN": 5.74, "r²SCAN": 3.02}, "gap_under_pressure_meV_per_GPa": {"HSE06": 46.3, "DD-r²SCAN": 44.7, "r²SCAN": 45.0, "G₀W₀": 53.8}, "dipole_to_add_per_unit_charge_for_the_conduction_band_in_HSE06_eV": [8.4, 7.8, 9.0, 0.0, -0.6, 0.0]}, "states": [{"charge": 0, "net_spin_μB": 0, "structure_in_HSE06": {"point_group_within_0.1_Å": "1", "in_words": "One Be has 4 O at 1.57 to 1.67 Å, and lies 0.38 Å from a site of Ga, which in the perfect crystal has 4 neighbours at a mean 1.84 Å. One Mg has 5 O at 1.98 to 2.15 Å, and lies on a site of Ga, which in the perfect crystal has 6 neighbours at a mean 2.00 Å. The host's other largest moves are O by 0.87 Å and O by 0.62 Å.", "nearest_atoms_Å": ["Be -1.54 -0.83 -0.14", "Mg 1.54 0.83 0.14", "O -0.59 -2.07 -0.13", "O -2.77 -0.70 0.86", "O -1.62 -0.11 -1.64", "O -0.86 0.61 -0.59", "O 1.81 -0.73 -1.06", "O 1.75 2.42 -1.04", "O 3.42 0.86 0.88", "O 1.28 -0.70 1.55", "O 1.28 2.41 1.57"]}, "Bader_charges_and_volumes_in_HSE06": "Be +1.75 e and 1.5 Å³; Mg +1.75 e and 4.8 Å³; the perfect host's Ga +2.01 e and 7.7 Å³; the perfect host's O -1.34 e and 12.4 Å³", "elastic_dipole_eV": {"HSE06": [-0.4, 2.0, -0.1, -0.6, -1.1, 0.8], "DD-r²SCAN": [-0.9, 2.1, -0.8, -1.3, 0.7], "r²SCAN": [-0.9, 1.9, -0.5, -0.8, -1.3, 0.7]}, "relaxation_volume_Å3": {"HSE06": 0.3, "DD-r²SCAN": 0.1, "r²SCAN": 0.0}, "slopes_of_the_formation_energy": {"meV_per_%_of_biaxial_strain": {"(0 0 1)": {"HSE06": -15, "DD-r²SCAN": -11, "r²SCAN": -11}}, "meV_per_%_of_strain_under_uniaxial_stress": {"[1 0 0]": {"HSE06": 14, "DD-r²SCAN": 19, "r²SCAN": 17}}}}, {"charge": -1, "net_spin_μB": 1, "structure_in_HSE06": {"point_group_within_0.04_Å": "1", "in_words": "One Be has 4 O at 1.63 to 1.73 Å, and lies on a site of Ga, which in the perfect crystal has 4 neighbours at a mean 1.84 Å. One Mg has 6 O at 2.00 to 2.17 Å, and lies on a site of Ga, which in the perfect crystal has 6 neighbours at a mean 2.00 Å. The largest moments, in μB, are 0.78 on O.", "nearest_atoms_Å": ["Be -1.51 -0.81 -0.32", "Mg 1.51 0.81 0.32", "O -0.55 -2.09 -0.04", "O -1.85 -0.69 -1.94", "O -2.74 -0.72 0.89", "O -0.63 0.66 -0.04", "O 1.85 -0.75 -0.89", "O 1.78 2.38 -0.88", "O 3.42 0.83 1.04", "O 1.31 -0.76 1.73", "O 1.31 2.40 1.73"]}, "Bader_charges_and_volumes_in_HSE06": "Be +1.76 e and 1.5 Å³; Mg +1.75 e and 4.6 Å³", "elastic_dipole_eV": {"HSE06": [-0.9, -3.5, -7.5, -0.2, 0.8, 0.6], "DD-r²SCAN": [-1.1, -3.4, -7.2, 0.9, 0.7], "r²SCAN": [-1.3, -4.1, -7.7, -0.3, 0.7, 0.5]}, "relaxation_volume_Å3": {"HSE06": -3.0, "DD-r²SCAN": -2.7, "r²SCAN": -3.4}, "relaxation_volume_with_the_Fermi_level_at_the_conduction_band_Å3": {"HSE06": -10.4, "DD-r²SCAN": -9.9, "r²SCAN": -10.6}, "slopes_of_the_formation_energy": {"meV_per_%_of_biaxial_strain": {"(0 0 1)": {"HSE06": -3, "DD-r²SCAN": -2, "r²SCAN": 4}}, "meV_per_%_of_strain_under_uniaxial_stress": {"[1 0 0]": {"HSE06": -28, "DD-r²SCAN": -25, "r²SCAN": -27}}}}, {"charge": -2, "net_spin_μB": 0, "structure_in_HSE06": {"point_group_within_0.1_Å": "1", "in_words": "One Be has 3 O at 1.58 to 1.68 Å, and lies on a site of Ga, which in the perfect crystal has 4 neighbours at a mean 1.84 Å. One Mg has 6 O at 2.00 to 2.17 Å, and lies on a site of Ga, which in the perfect crystal has 6 neighbours at a mean 2.00 Å.", "nearest_atoms_Å": ["Be -1.38 -0.74 -0.33", "Mg 1.37 0.74 0.33", "O -0.59 0.60 -0.04", "O -0.54 -2.13 -0.02", "O -1.88 -0.77 -1.93", "O 1.89 -0.82 -0.87", "O 1.81 2.33 -0.86", "O 3.37 0.77 1.08", "O 1.29 -0.83 1.78", "O 1.28 2.35 1.78"]}, "Bader_charges_and_volumes_in_HSE06": "Be +1.76 e and 1.5 Å³; Mg +1.75 e and 4.6 Å³", "elastic_dipole_eV": {"HSE06": [-2.0, -5.1, -4.1, -0.1, -0.2, 0.2], "r²SCAN": [-1.9, -4.8, -4.6, -0.1, 0.3, 0.2]}, "relaxation_volume_Å3": {"HSE06": -3.1, "DD-r²SCAN": -3.1, "r²SCAN": -3.0}, "relaxation_volume_with_the_Fermi_level_at_the_conduction_band_Å3": {"HSE06": -17.9, "DD-r²SCAN": -17.4, "r²SCAN": -17.5}, "slopes_of_the_formation_energy": {"meV_per_%_of_biaxial_strain": {"(0 0 1)": {"HSE06": 47, "DD-r²SCAN": 50, "r²SCAN": 37}}, "meV_per_%_of_strain_under_uniaxial_stress": {"[1 0 0]": {"HSE06": -7, "DD-r²SCAN": -4, "r²SCAN": -11}}}}], "levels": [{"transition": "(0/-1)", "above_the_valence_band_eV": {"HSE06": 1.44, "DD-r²SCAN": 1.81, "r²SCAN": 0.22}, "growth_of_its_distance_from_the_valence_band_meV_per_GPa": {"HSE06": -21, "DD-r²SCAN": -18, "r²SCAN": -21}, "growth_of_its_distance_from_the_conduction_band_meV_per_GPa": {"HSE06": 67, "DD-r²SCAN": 62, "r²SCAN": 66}}, {"transition": "(-1/-2)", "above_the_valence_band_eV": {"HSE06": 1.62, "DD-r²SCAN": 2.41, "r²SCAN": 0.89}, "growth_of_its_distance_from_the_valence_band_meV_per_GPa": {"HSE06": 0, "DD-r²SCAN": -2, "r²SCAN": 2}, "growth_of_its_distance_from_the_conduction_band_meV_per_GPa": {"HSE06": 47, "DD-r²SCAN": 47, "r²SCAN": 43}}], "agreement_of_the_methods": "Each of the defect's volumes and slopes has 3 methods. Of the 12 that aren't close to zero, they agree on every sign, and their range is a median 12% of the largest size. They agree on the order of the charges' volumes.", "series_in_HSE06": {"hydrostatic_pressure": {"volume_change_%": [-1.5, 0.0, 1.5], "pressure_GPa": [2.8, 0.0, -2.63], "band_gap_eV": [4.316, 4.19, 4.065], "charge_0": {"change_in_formation_energy_meV": [-1, 0, -11], "mean_distance_from_Be_to_its_4_nearest_O_Å": [1.613, 1.619, 1.626], "mean_distance_from_Mg_to_its_5_nearest_O_Å": [2.039, 2.049, 2.059]}, "charge_-1": {"change_in_formation_energy_meV": [-55, 0, 46], "mean_distance_from_Be_to_its_4_nearest_O_Å": [1.675, 1.685, 1.694], "mean_distance_from_Mg_to_its_6_nearest_O_Å": [2.067, 2.08, 2.094]}, "charge_-2": {"change_in_formation_energy_meV": [-59, 0, 43], "mean_distance_from_Be_to_its_3_nearest_O_Å": [1.638, 1.638, 1.623], "mean_distance_from_Mg_to_its_6_nearest_O_Å": [2.072, 2.085, 2.097]}, "(0/-1)_above_the_valence_band_eV": [1.383, 1.437, 1.494], "(-1/-2)_above_the_valence_band_eV": [1.62, 1.623, 1.62]}, "biaxial_strain_on_(0 0 1)": {"strain_%": [-2.0, -1.0, 0.0, 1.0, 2.0], "stress_GPa": [-7.17, -3.62, 0.0, 3.62, 7.17], "volume_change_per_unit_strain": 1.39, "band_gap_eV": [4.386, 4.293, 4.19, 4.038, 3.861], "rise_of_the_valence_top_beyond_its_mean_slope_meV": [-2, -1, 0, 41, 98], "charge_0": {"change_in_formation_energy_meV": [-21, 2, 0, -29, -87], "mean_distance_from_Be_to_its_4_nearest_O_Å": [1.607, 1.613, 1.619, 1.626, 1.633], "mean_distance_from_Mg_to_its_5_nearest_O_Å": [2.029, 2.039, 2.049, 2.059, 2.071]}, "charge_-1": {"change_in_formation_energy_meV": [-28, -5, 0, -54, -144], "mean_distance_from_Be_to_its_4_nearest_O_Å": [1.669, 1.676, 1.685, 1.694, 1.703], "mean_distance_from_Mg_to_its_6_nearest_O_Å": [2.055, 2.067, 2.08, 2.094, 2.109]}, "charge_-2": {"change_in_formation_energy_meV": [-114, -52, 0, -43, -134], "mean_distance_from_Be_to_its_3_nearest_O_Å": [1.63, 1.634, 1.638, 1.642, 1.646], "mean_distance_from_Mg_to_its_6_nearest_O_Å": [2.059, 2.072, 2.085, 2.099, 2.113]}, "(0/-1)_above_the_valence_band_eV": [1.43, 1.43, 1.437, 1.412, 1.38], "(-1/-2)_above_the_valence_band_eV": [1.538, 1.577, 1.623, 1.635, 1.633]}, "uniaxial_stress_along_[1 0 0]": {"strain_%": [-1.0, 0.0, 1.0], "stress_GPa": [-1.6, 0.0, 1.59], "volume_change_per_unit_strain": 0.39, "band_gap_eV": [4.221, 4.19, 4.157], "charge_0": {"change_in_formation_energy_meV": [-18, 0, 9], "mean_distance_from_Be_to_its_4_nearest_O_Å": [1.619, 1.619, 1.619], "mean_distance_from_Mg_to_its_5_nearest_O_Å": [2.052, 2.049, 2.046]}, "charge_-1": {"change_in_formation_energy_meV": [26, 0, -32], "mean_distance_from_Be_to_its_4_nearest_O_Å": [1.683, 1.685, 1.687], "mean_distance_from_Mg_to_its_6_nearest_O_Å": [2.077, 2.08, 2.084]}, "charge_-2": {"change_in_formation_energy_meV": [6, 0, -14], "mean_distance_from_Be_to_its_3_nearest_O_Å": [1.641, 1.638, 1.632], "mean_distance_from_Mg_to_its_6_nearest_O_Å": [2.083, 2.085, 2.088]}, "(0/-1)_above_the_valence_band_eV": [1.482, 1.437, 1.396], "(-1/-2)_above_the_valence_band_eV": [1.604, 1.623, 1.642]}}, "run_times": ["HSE06 relaxation and search for lower states of the perfect supercell, in the DFT code (170 atoms): 29 s on one H200.", "HSE06 relaxation and search for lower states, in the DFT code, 3 runs (170 atoms): 33 to 38 s each on one H100.", "HSE06 relaxations and searches for lower states under strain of the perfect supercell, in the DFT code, 2 runs (170 atoms): 53 to 57 s each on one H200.", "HSE06 relaxations and searches for lower states under strain of the perfect supercell, in the DFT code (170 atoms): 91 s on one H100.", "HSE06 relaxations and searches for lower states under strain, in the DFT code, 3 runs (170 atoms): 216 to 231 s each on one H100.", "DD-r²SCAN relaxation and search for lower states of the perfect supercell, in the DFT code (170 atoms): 42 s on one H200.", "DD-r²SCAN relaxation and search for lower states, in the DFT code, 3 runs (170 atoms): 47 to 57 s each on one H100.", "r²SCAN relaxation and search for lower states of the perfect supercell, in the DFT code (170 atoms): 139 s on 8 vCPUs (AMD EPYC).", "r²SCAN relaxation and search for lower states, in the DFT code, 3 runs (170 atoms): 204 to 454 s each on 8 vCPUs (AMD EPYC 9755)."]}